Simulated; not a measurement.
{"series": "On amorphous ZrF₄, one Zr atom takes one PMe₃ after another", "what_changes": "their number", "about": "These values are gathered from the members' own records, and the series may have further members that aren't given here. A pair of members is compared in the methods that have both. The methods disagree on it if two put it in opposite orders, each by more than any stated margin, and it's otherwise too close to tell if one is within that margin. Signs are counted likewise. A percentage is null where the mean size is within the margin. Agreement between methods doesn't show that they're right.", "quantities": [{"quantity": "the energy to take up the last ligand, in eV", "methods_and_checks": ["A model of a step in thermal atomic layer etching. Materials and reagents are varied systematically, so this pair needn't be a known or workable etch. Each value is the energy of its equation's right side less the left, so a large positive one is a very unfavourable step. What isn't in square brackets is a gas. Each gas is the one written molecule, though some would condense or form dimers, as those of Al and Ga do strongly. Plane-wave PAW DFT, with no zero-point terms. Learned potentials proposed the structures, r²SCAN+rVV10 converged them, and any other method is a single point on those. RPBE has no dispersion term, so can put a state that dispersion binds, as it does a large adsorbed molecule, far too high. This sort of step hasn't been checked against measurements on surfaces. With two or more ligands on the atom, one search alone can miss a far lower form. "], "members": [{"member": "1", "note": "[surface] + PMe₃ → [Zr with 1 PMe₃]. PMe₃ is trimethylphosphine. Its own record lists a doubt.", "r²SCAN+rVV10": -1.5, "HSE06-D3(BJ)": -1.54, "rev-vdW-DF2": -1.28, "RPBE": -0.43, "ωB97M-V": -1.42}, {"member": "2", "note": "[Zr with 1 PMe₃] + PMe₃ → [Zr with 2 PMe₃]. PMe₃ is trimethylphosphine. By a learned potential, the surface with 2 PMe₃ on its Zr atom is metastable by about 0.6 eV. Its own record lists a doubt.", "r²SCAN+rVV10": -0.97, "HSE06-D3(BJ)": -0.9, "rev-vdW-DF2": -0.69, "RPBE": 0.71, "ωB97M-V": -0.97}], "agreement": {"margin": 0.03, "all methods but RPBE": {"on_each_member's_sign": {"agree": 2, "disagree": 0}, "on_each_pair's_order": {"agree": 1, "disagree": 0}}, "all methods": {"on_each_member's_sign": {"agree": 1, "disagree": 1}, "on_each_pair's_order": {"agree": 1, "disagree": 0}}, "HSE06-D3(BJ) against r²SCAN+rVV10": {"on_each_member's_sign": {"agree": 2, "disagree": 0}, "on_each_pair's_order": {"agree": 1, "disagree": 0}, "mean_difference": 0.015, "mean_absolute_difference_as_percent_of_the_mean_size": 4.5, "mean_absolute_difference_in_changes_between_members_as_percent_of_their_mean_size": 20.8}, "rev-vdW-DF2 against r²SCAN+rVV10": {"on_each_member's_sign": {"agree": 2, "disagree": 0}, "on_each_pair's_order": {"agree": 1, "disagree": 0}, "mean_difference": 0.25, "mean_absolute_difference_as_percent_of_the_mean_size": 20.2, "mean_absolute_difference_in_changes_between_members_as_percent_of_their_mean_size": 11.3}, "ωB97M-V against r²SCAN+rVV10": {"on_each_member's_sign": {"agree": 2, "disagree": 0}, "on_each_pair's_order": {"agree": 1, "disagree": 0}, "mean_difference": 0.04, "mean_absolute_difference_as_percent_of_the_mean_size": 3.2, "mean_absolute_difference_in_changes_between_members_as_percent_of_their_mean_size": 15.1}, "RPBE against r²SCAN+rVV10": {"on_each_member's_sign": {"agree": 1, "disagree": 1}, "on_each_pair's_order": {"agree": 1, "disagree": 0}, "mean_difference": 1.38, "mean_absolute_difference_as_percent_of_the_mean_size": 111.3, "mean_absolute_difference_in_changes_between_members_as_percent_of_their_mean_size": 115.1}}}, {"quantity": "the energy for the atom to leave with its ligands, in eV", "methods_and_checks": ["A model of a step in thermal atomic layer etching. Materials and reagents are varied systematically, so this pair needn't be a known or workable etch. Each value is the energy of its equation's right side less the left, so a large positive one is a very unfavourable step. What isn't in square brackets is a gas. Each gas is the one written molecule, though some would condense or form dimers, as those of Al and Ga do strongly. Plane-wave PAW DFT, with no zero-point terms. Learned potentials proposed the structures, r²SCAN+rVV10 converged them, and any other method is a single point on those. RPBE has no dispersion term, so can put a state that dispersion binds, as it does a large adsorbed molecule, far too high. This sort of step hasn't been checked against measurements on surfaces. With two or more ligands on the atom, one search alone can miss a far lower form. "], "members": [{"member": "1", "note": "[Zr with 1 PMe₃] → [vacancy] + ZrF₄(PMe₃). Its own record lists a doubt.", "r²SCAN+rVV10": 3.56, "HSE06-D3(BJ)": 3.36, "rev-vdW-DF2": 2.89, "ωB97M-V": 3.53}, {"member": "2", "note": "[Zr with 2 PMe₃] → [vacancy] + ZrF₄(PMe₃)₂. By a learned potential, the surface with 2 PMe₃ on its Zr atom is metastable by about 0.6 eV. Its own record lists a doubt.", "r²SCAN+rVV10": 3.79, "HSE06-D3(BJ)": 3.54, "rev-vdW-DF2": 2.96, "RPBE": 0.4, "ωB97M-V": 3.79}]}, {"quantity": "the energy of the whole removal from this site, in eV", "methods_and_checks": ["A model of a step in thermal atomic layer etching. Materials and reagents are varied systematically, so this pair needn't be a known or workable etch. Each value is the energy of its equation's right side less the left, so a large positive one is a very unfavourable step. What isn't in square brackets is a gas. Each gas is the one written molecule, though some would condense or form dimers, as those of Al and Ga do strongly. Plane-wave PAW DFT, with no zero-point terms. Learned potentials proposed the structures, r²SCAN+rVV10 converged them, and any other method is a single point on those. RPBE has no dispersion term, so can put a state that dispersion binds, as it does a large adsorbed molecule, far too high. This sort of step hasn't been checked against measurements on surfaces. With two or more ligands on the atom, one search alone can miss a far lower form. "], "members": [{"member": "1", "note": "[surface] + PMe₃ → [vacancy] + ZrF₄(PMe₃). Its own record lists a doubt.", "r²SCAN+rVV10": 2.06, "HSE06-D3(BJ)": 1.82, "rev-vdW-DF2": 1.6, "ωB97M-V": 2.11}, {"member": "2", "note": "[surface] + 2 PMe₃ → [vacancy] + ZrF₄(PMe₃)₂. Its own record lists a doubt.", "r²SCAN+rVV10": 1.31, "ωB97M-V": 1.4}]}]}